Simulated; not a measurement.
{"film": "amorphous InGaZnO₄ (cooled at 270 K/ps)", "defect": "an added N₂ molecule", "series": "N₂ molecules in amorphous InGaZnO₄ (cooled at 270 K/ps), from site to site", "method": "Plane-wave PAW DFT in our DFT code, at the one k-point (¼, ¼, ¼) and at the film's own fixed lattice. r²SCAN found the structures, with the middle of a smooth cutoff at 330 eV in the searches and then at 540 eV. HSE06, DD-PBE0 and HISS are single points at those structures, at 510 eV. DD-PBE0 has 1/ε∞ = 0.279 of exact exchange, by the film's calculated ε∞, and HISS is a double range-separated hybrid. An even number of electrons was relaxed without spin, and then tested for a lower magnetic state in r²SCAN, but not in the hybrids. \"HSE06, relaxed\" is no single point, but has each structure converged again in HSE06. At each charge DFT relaxed starting structures about the site. Where a first round of those gave a form of the wanted sort, with an even number of electrons, a learned potential proposed more. The lowest form of that sort was taken, which needn't be the lowest in the cell. Where hops were searched, it then settled, step by step, into any lower minimum that it reaches with its charge kept, either over less than 0.2 eV or, if that minimum is no hop away, by a way no higher than its lowest hop. The film wasn't annealed about it. Only whole, neutral N₂ was searched. The first starts lay within about 3.5 Å of the chosen O, and were followed wherever they relaxed to. No dispersion correction was added, which would lower a molecule's energy in the film. Its turning and rattling are treated as harmonic vibrations, which is crude in a wide void. A hop moves the defect by over 1.5 Å, or changes which anions are bonded to each other. It keeps its charge all the way, and in r²SCAN has a barrier back of at least 0.15 eV. Ways on which the charge leaves for a band weren't aimed at, and don't count. A hop may only cross the void that it's in, and leaving that can take several times as much, so the lowest doesn't show how mobile it is. It starts beside its cell's widest void, so the barriers to leaving that are probably higher than those between narrower places. A hop's barrier is r²SCAN's highest saddle over the start, with no zero-point energy or correction for images. Where it has several, those within 0.1 eV of that one were tested too, and some lower ones, as where its prefactor is large. Its rate adds the waiting time over any of them that lengthens the wait by a quarter or more in some method. An untested one may still be the slowest. A rate is along that one way, and counts no time in any minimum but the start. A hop's end may fall further. A single hop may be undone, so these aren't the activation energies of diffusion. Climbing-image nudged elastic bands (NEBs) ran towards the likeliest neighbouring minima. A saddle was sought at each hump, and any that converged was relaxed down both sides, until saddles, or NEBs with no hump, joined the two ends, or a few rounds had run. The lowest hops found are given, with each sort of end in turn. Rates are from harmonic transition-state theory with quantum modes and no thermal expansion, times Skodje and Truhlar's tunnelling factor for a parabolic barrier. A prefactor is one saddle's rate divided by exp(−barrier/kT), so it includes the zero-point energy, which the barrier leaves out. Every method's rate has r²SCAN's prefactor, in which any other mode within 15 cm⁻¹ of zero counts as 15. The modes are the whole cell's, at the lower cutoff. Structures and charges are r²SCAN's. A way that was still unjoined after a few rounds of NEBs was dropped, unless those put it under every joined hop, in which case more were run. In, Ga and Zn count as bonded to O, F or N within 2.65, 2.35 and 2.5 Å, and to Cl within 0.35 more. Two anions are bonded within 2.1 Å, or 2.3 with Cl. A metal's count of O leaves out an added O₂. Its bond to O is broken or made if it passes that length by 0.15 Å on both sides.", "film's_making": "The film is modelled by 8 cubic, periodic and stoichiometric cells of 168 atoms, with no surface and no hydrogen of their own. A learned potential cooled each from a melt, at 270 K/ps from 1,900 to 700 K, at no pressure. r²SCAN relaxed the cells to zero pressure, though a cube keeps a shear stress of about 1 GPa, and aged them: it put a vacancy (neutral, and +2) or a proton at each O, or a hydride beside each metal atom, relaxed, undid that and relaxed again, and kept any form that was over 0.04 eV lower with no O–O or metal–metal bond. A wider search can still find lower ones. A sputtered or ALD film isn't made so, and its structure may differ.", "known_errors": "At 14 sites of seven such defects in two compositions, r²SCAN's search was repeated with about twice the starts and paths. Two, of F and Cl in an O's place, found lower starts and hadn't ended. Of the others' 14 lowest barriers, eight stayed within 0.05 eV, and six fell, by 3 to 23%, so a lower hop is often missed. Converged again in cells four times as large, in r²SCAN at the lower cutoff, 13 barriers moved by 0.06 eV (root mean square; 4% of their mean), and one of them by about 20%. Another, which moves 26 atoms, didn't converge there. At the same structures, 94 r²SCAN barriers, none of them O₂'s, differed in VASP by 0.05 eV (root mean square; 4% of their mean), and the oxide ion's by 9%. Against the RPA at the same structures, 131 barriers of F, Cl, N₂ and the oxide ion differed by 8% in r²SCAN, 4% in HSE06, 5% in DD-PBE0 and 14% in HISS (root mean squares, over their mean of 1.3 eV). These defects' prefactors weren't tested, and nor was the harmonic approximation.", "lab_check": "We know of no measured barrier or rate that is surely this defect's, so these values are unchecked.", "cell": {"atoms": "In24 Ga24 Zn24 O96", "side_Å": 12.91, "film's_density_g/cm³": 5.75}, "site": "cell 6, site 97, an O that was chosen beside its cell's widest void", "charges": [{"charge": "0", "start": {"it_is": "an N₂ molecule", "bonds": ["N–N at 1.095 Å"], "its_anions": [{"atom": "N", "its_metals_(and_how_many_O_each_has)": "none", "Bader_charge_e": -0.04}, {"atom": "N", "its_metals_(and_how_many_O_each_has)": "none", "Bader_charge_e": -0.04}]}, "search": "26 relaxations at neighbouring places, 21 NEBs and 19 saddles, some of which may be the same", "hops": [{"hop": "N₂ moves to another place", "its_move_Å": 4.95, "saddles_on_the_way": 1, "film's_change": {"furthest_move": "N by 4.98 Å", "move_over_0.5_Å": "2 N, 1 O and 1 In", "bonds_broken": "2 In–O and 1 Ga–O", "bonds_made": "1 In–O"}, "saddle": {"its_unstable_mode_moves_most": "N", "bonds": ["N–N at 1.102 Å"], "its_anions": [{"atom": "N", "its_metals_(and_how_many_O_each_has)": "none", "Bader_charge_e": -0.01}, {"atom": "N", "its_metals_(and_how_many_O_each_has)": "Zn at 2.34 Å (4 O)", "Bader_charge_e": -0.12}], "atoms_within_3.5_Å_of_the_moving_N_xyz": "N 0.00 0.00 0.00; N 0.75 0.72 0.37; O 0.58 0.33 -2.22; O 0.18 -1.60 1.76; O -2.38 0.74 1.05; Zn 1.42 -0.33 2.35; Ga -0.15 2.02 -2.01; O -0.10 0.97 2.90; O -0.26 3.08 -0.48; In -1.42 -0.75 2.70; In -1.12 2.40 1.69; Ga -0.58 -0.94 -2.97; Ga 2.28 -0.62 -2.24; O 3.28 -0.09 -0.78; In -3.21 0.59 -0.97; O -2.15 -1.49 -2.21; O -1.92 1.65 -2.33", "imaginary_wavenumber_cm⁻¹": 33}, "end": {"it_is": "an N₂ molecule", "bonds": ["N–N at 1.098 Å"], "its_anions": [{"atom": "N", "its_metals_(and_how_many_O_each_has)": "Zn at 2.41 Å (4 O)", "Bader_charge_e": -0.09}, {"atom": "N", "its_metals_(and_how_many_O_each_has)": "none", "Bader_charge_e": -0.06}]}, "end_over_the_start_eV": {"r²SCAN": 0.97, "HSE06": 1.03, "DD-PBE0": 1.04, "HISS": 1.08, "HSE06, relaxed": 1.03}, "barrier_eV": {"r²SCAN": 1.43, "HSE06": 1.5, "DD-PBE0": 1.52, "HISS": 1.58, "HSE06, relaxed": 1.49}, "barrier's_range_across_methods": {"eV": 0.16, "percent_of_their_mean": 10}, "zero-point_change_eV": -0.01, "rates": {"100 °C": {"prefactor_THz": 3.3, "log10_of_the_rate_per_second": {"r²SCAN": -6.8, "HSE06": -7.8, "DD-PBE0": -8.0, "HISS": -8.9, "HSE06, relaxed": -7.7}, "range_in_decades": 2.1}, "250 °C": {"prefactor_THz": 3.1, "log10_of_the_rate_per_second": {"r²SCAN": -1.2, "HSE06": -2.0, "DD-PBE0": -2.1, "HISS": -2.8, "HSE06, relaxed": -1.9}, "range_in_decades": 1.5}, "400 °C": {"prefactor_THz": 3.1, "log10_of_the_rate_per_second": {"r²SCAN": 1.8, "HSE06": 1.2, "DD-PBE0": 1.1, "HISS": 0.6, "HSE06, relaxed": 1.3}, "range_in_decades": 1.2}}}], "barriers_of_the_other_hops_that_were_found,_in_r²SCAN_at_the_lower_cutoff_eV": [2.35, 3.85], "notes": ["While its hops were searched, it settled 0.20 eV under the first search's lowest form, in r²SCAN, and they start from there."]}], "note_on_the_runs": "A run of rough relaxations has up to four, with the time of all and the steps of the longest.", "run_times": ["rough r²SCAN relaxations of a search, in our DFT code, 7 runs (170 atoms): 264 to 4,080 s each on 4 vCPUs (AMD EPYC, AMD EPYC 9755, Intel Xeon).", "rough r²SCAN bands, with their saddles and descents, in our DFT code, 21 runs (170 atoms): 337 to 5,176 s each on 4 vCPUs (AMD EPYC, AMD EPYC 9755, Intel Xeon).", "r²SCAN saddle search and single point, in our DFT code (170 atoms): 689 s on 8 vCPUs (AMD EPYC 9755).", "single points in HSE06, DD-PBE0, HISS, with the search for lower states, in our DFT code, 2 runs (170 atoms): 39 to 60 s each on one H100.", "HSE06 saddle search and single point, in our DFT code (170 atoms): 63 s on one H100.", "r²SCAN relaxation and single point, in our DFT code (170 atoms): 261 s on 8 vCPUs (AMD EPYC 9755).", "HSE06 relaxation and single point, in our DFT code (170 atoms): 35 s on one H100.", "the whole cell's rough r²SCAN force constants, by finite differences, in our DFT code, 2 runs (170 atoms): 202 to 246 s each on one H100."]}